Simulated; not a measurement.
{"material": "Pnma LaYO₃(001) on P2₁3 FeSi(110)", "family": "junctions of semiconductors and insulators", "design": {"substrate": "FeSi", "film": "LaYO3", "fit": 1}, "method": "One abrupt interface between two stoichiometric slabs in vacuum, at 0 K, with the film strained to the substrate. Indices are on the axes of each space group's standard setting. Each crystal was relaxed beforehand in r²SCAN+rVV10 in VASP. The learned potential PET-MAD ranked its faces and endings, and with D3 chose the arrangement, and but for magnetic metals and some other magnets set the film's thinning and inner displacements and each slab's far face, which DFT holds as they are. r²SCAN+rVV10 in our DFT code (PAW, 480 eV, dipole correction) relaxed up to 6 Å on each side of the interface, and the same atoms of each slab alone, for up to three pairs of endings. The values are those of the pair with the highest work of separation less the cost of its two cuts, which is the potential's less what the bare slabs gain in DFT. Band edges are those of the unstrained bulk crystals in HSE06, plus any spin–orbit shift from r²SCAN in VASP, lined up by the atoms' potentials in each slab's middle, and followed to the interface along any field there.", "check_against_measurements": {"summary": "The valence offsets were compared with published measurements on 103 pairs, whatever face was measured, and the conduction offsets on 40, many of them derived from measured gaps. They were 0.91 and 0.93 eV off (root mean square). Half of the valence offsets were within 0.38 eV, but 19 missed by over 1 eV, and the worst by 3.9 eV. Sorted afterwards, those with a face that is said to be made neutral by a partly filled plane, or with a warning of a field, did no better than predicting no change, and those with a gap of over 6 eV were about 1.2 eV off. The work and the dipole are unchecked. About a fifth of the library was added after this comparison: most of its magnets, ordered alloys and semimetals, every crystal of over 24 atoms, and those with Pr, Nd or a noble gas.", "properties": {"valence offset": {"bar": "missed, with a mean error in a change of 0.92 eV, against a bar of 0.35 and 1.76 for predicting no change", "least_change_taken_as_resolved": "0.95 eV"}, "conduction offset": {"bar": "missed, with a mean error in a change of 0.70 eV, against a bar of 0.35 and 1.42 for predicting no change", "least_change_taken_as_resolved": "0.95 eV"}}}, "warnings": ["FeSi is taken to have no magnetic order, and so has no spin here, whether or not r²SCAN would give it a moment.", "Nothing tests how far the two crystals would react in time, or whether this interface could be grown. Other faces, endings or oxygen contents can give very different values."], "caution": "Some of these results are doubtful; see the notes after them.", "substrate": {"formula": "FeSi", "space_group": "P2_13", "lattice_lengths_A": [4.399, 4.399, 4.399], "face": "(110)", "cells_in_the_ending": 1, "outer_planes_before_relaxing": "Si, FeSi at 0.6 Å, Fe₂ at 1.3 Å, FeSi at 2.1 Å", "on_the_relaxed_bare_face": "each element's outermost atom lies at a depth of 0.0 Å for Si and 0.6 Å for Fe", "hse06_gap_eV": 1.46, "r2scan_rvv10_gap_without_spin_orbit_coupling_eV": 0.33, "spin_orbit_coupling_included": false, "bare_ionisation_energy_eV": 5.96, "bare_electron_affinity_eV": 4.5}, "film": {"formula": "LaYO3", "space_group": "Pnma", "lattice_lengths_A": [6.075, 8.487, 5.868], "face": "(001)", "cells_in_the_ending": 1, "outer_planes_before_relaxing": "O₂, O at 0.4 Å, La₂Y₂ at 1.1 Å, O at 1.9 Å", "on_the_relaxed_bare_face": "each element's outermost atom lies at a depth of 0.0 Å for O, 0.4 Å for La and 0.7 Å for Y", "note": "The lattice lengths are the unstrained crystal's, and the bare levels the strained film's.", "hse06_gap_eV": 6.36, "r2scan_rvv10_gap_without_spin_orbit_coupling_eV": 4.99, "spin_orbit_coupling_included": true, "bare_ionisation_energy_eV": 6.06, "bare_electron_affinity_eV": -0.3}, "fit": "1 cell of LaYO₃(001) on 2 of FeSi(110), with [100] along [1-10], in 54.7 Å² and 198 atoms; the film is strained by +3.7% and +2.4% in the plane and −2.5% along its normal", "values": {"valence_offset_eV": -3.68, "conduction_offset_eV": 1.22, "work_of_separation_J_per_m2": 2.01, "shortest_distance_across_A": 1.68, "interface_dipole_eV": -3.58, "alignment": "straddling (type I), with the lower conduction edge in FeSi and the higher valence edge in FeSi"}, "standard_errors": {}, "definitions": {"valence_offset_eV": "The film's valence edge less the substrate's.", "conduction_offset_eV": "The film's conduction edge less the substrate's.", "work_of_separation_J_per_m2": "The energy to part the interface into two relaxed slabs, with the film still strained.", "shortest_distance_across_A": "The shortest distance between an atom of the substrate and one of the film.", "interface_dipole_eV": "How far joining raises the film's levels against the substrate's, from where a common vacuum level puts them."}, "search": ["the learned potential PET-MAD, with D3's dispersion, relaxed 32 placings, and has a work of separation of 2.14 J/m² for this one", "FeSi ends, before relaxing and in one cell of its face, in Si, FeSi at 0.6 Å, Fe₂ at 1.3 Å, FeSi at 2.1 Å", "LaYO₃ ends, before relaxing and in one cell of its face, in O₂, O at 0.4 Å, La₂Y₂ at 1.1 Å, O at 1.9 Å"], "other_endings": [], "bonding": "shortest distance across 1.68 Å (O–Si, the film's atom first); contacts within 1.17 times their covalent radii and 0.7 Å of both atoms' shortest: O–Si 5.5 per nm² at 1.68–1.80 Å, O–Fe 3.7 per nm² at 2.11–2.21 Å, Y–Si 3.7 per nm² at 3.21–3.48 Å, Y–Fe 3.7 per nm² at 3.21–3.29 Å, La–Fe 3.7 per nm² at 3.52–3.53 Å", "structure": {"cell_A": [[0.0, 6.221, 0.0], [-8.797, 0.0, 0.0], [0.0, 0.0, 57.6]], "symbols": "Si Fe Si Fe Fe Fe Si Si Si Fe Si Fe Fe Fe Si Si Si Fe Si Fe Fe Fe Si Si Si Fe Si Fe Fe Fe Si Si Si Fe Si Fe Fe Fe Si Si Si Fe Si Fe Fe Fe Si Si Si Fe Si Fe Fe Fe Si Si Si Fe Si Fe Fe Fe Si Si Si Fe Si Fe Fe Fe Si Si Si Fe Si Fe Fe Fe Si Si Si Fe Si Fe Fe Fe Si Si Si Fe Si Fe Fe Fe Si Si Si Fe Si Fe Fe Fe Si Si Si Fe Si Fe Fe Fe Si Si Si Fe Si Fe Fe Fe Si Si Si Fe Si Fe Fe Fe Si Si O O O La Y Y La O O O O O O La Y Y La O O O O O O La Y Y La O O O O O O La Y Y La O O O O O O La Y Y La O O O O O O La Y Y La O O O O O O La Y Y La O O O", "substrate_atoms": 128, "positions_from_the_learned_potential_A": [[-1.74, 6.09, 6.7], [-3.93, 5.55, 7.27], [-2.65, 3.68, 7.29], [-0.47, 3.19, 7.92], [-2.67, 1.53, 8.08], [-1.7, 5.34, 8.83], [-0.42, 1.02, 8.61], [-3.99, 4.69, 9.36], [-1.79, 3.08, 9.73], [-3.92, 2.4, 10.3], [-2.6, 0.59, 10.3], [-0.49, 0.01, 11.01], [-2.69, 4.66, 11.18], [-1.71, 2.25, 11.85], [-0.4, 4.09, 11.86], [-4.0, 1.56, 12.42], [-1.8, 0.0, 12.84], [-3.9, 5.52, 13.41], [-2.6, 3.68, 13.41], [-0.5, 3.11, 14.11], [-2.7, 1.56, 14.26], [-1.7, 5.37, 14.96], [-0.4, 0.99, 14.96], [-4.0, 4.67, 15.53], [-1.8, 3.11, 15.95], [-3.9, 2.41, 16.52], [-2.6, 0.57, 16.52], [-0.5, 0.0, 17.22], [-2.7, 4.67, 17.37], [-1.7, 2.26, 18.07], [-0.4, 4.1, 18.07], [-4.0, 1.56, 18.64], [-1.8, 0.0, 19.06], [-3.9, 5.52, 19.63], [-2.6, 3.68, 19.63], [-0.5, 3.11, 20.33], [-2.7, 1.56, 20.48], [-1.7, 5.37, 21.18], [-0.4, 0.99, 21.18], [-4.0, 4.67, 21.75], [-1.8, 3.11, 22.17], [-3.9, 2.41, 22.74], [-2.6, 0.57, 22.74], [-0.5, 0.0, 23.44], [-2.7, 4.67, 23.59], [-1.7, 2.26, 24.29], [-0.4, 4.1, 24.29], [-4.0, 1.56, 24.86], [-1.8, 0.0, 25.28], [-3.9, 5.52, 25.85], [-2.6, 3.68, 25.84], [-0.49, 3.12, 26.52], [-2.69, 1.56, 26.69], [-1.71, 5.36, 27.4], [-0.42, 0.97, 27.38], [-3.99, 4.7, 27.99], [-1.77, 3.15, 28.38], [-3.89, 2.45, 28.85], [-2.6, 0.53, 29.04], [-0.5, 0.02, 29.66], [-2.71, 4.61, 29.87], [-1.67, 2.27, 30.44], [-0.57, 4.27, 30.83], [-3.99, 1.61, 30.83], [-6.14, 6.09, 6.7], [-8.33, 5.55, 7.27], [-7.05, 3.68, 7.29], [-4.87, 3.19, 7.92], [-7.07, 1.53, 8.08], [-6.1, 5.34, 8.83], [-4.82, 1.02, 8.61], [-8.39, 4.69, 9.36], [-6.19, 3.08, 9.73], [-8.32, 2.4, 10.3], [-7.0, 0.59, 10.3], [-4.89, 0.01, 11.01], [-7.09, 4.66, 11.18], [-6.11, 2.25, 11.85], [-4.8, 4.09, 11.86], [-8.4, 1.56, 12.42], [-6.2, 0.0, 12.84], [-8.3, 5.52, 13.41], [-7.0, 3.68, 13.41], [-4.9, 3.11, 14.11], [-7.09, 1.56, 14.26], [-6.1, 5.37, 14.96], [-4.8, 0.99, 14.96], [-8.4, 4.67, 15.53], [-6.2, 3.11, 15.95], [-8.3, 2.41, 16.52], [-7.0, 0.57, 16.52], [-4.9, 0.0, 17.22], [-7.09, 4.67, 17.37], [-6.1, 2.26, 18.07], [-4.8, 4.1, 18.07], [-8.4, 1.56, 18.64], [-6.2, 0.0, 19.06], [-8.3, 5.52, 19.63], [-7.0, 3.68, 19.63], [-4.9, 3.11, 20.33], [-7.09, 1.56, 20.48], [-6.1, 5.37, 21.18], [-4.8, 0.99, 21.18], [-8.4, 4.67, 21.75], [-6.2, 3.11, 22.17], [-8.3, 2.41, 22.74], [-7.0, 0.57, 22.74], [-4.9, 0.0, 23.44], [-7.09, 4.67, 23.59], [-6.1, 2.26, 24.29], [-4.8, 4.1, 24.29], [-8.4, 1.56, 24.86], [-6.2, 0.0, 25.28], [-8.31, 5.52, 25.85], [-7.0, 3.68, 25.84], [-4.89, 3.13, 26.52], [-7.09, 1.56, 26.69], [-6.12, 5.37, 27.39], [-4.81, 0.98, 27.38], [-8.4, 4.7, 28.01], [-6.18, 3.14, 28.37], [-8.27, 2.43, 28.82], [-7.02, 0.52, 29.05], [-4.89, 0.02, 29.62], [-7.14, 4.59, 29.88], [-6.06, 2.25, 30.47], [-4.89, 4.16, 30.48], [-8.39, 1.69, 30.8], [-7.56, 6.2, 50.9], [-2.71, 6.19, 50.9], [-5.14, 4.56, 50.3], [-0.74, 1.03, 50.29], [-2.94, 4.17, 50.07], [-7.34, 4.17, 50.08], [-5.14, 0.67, 50.35], [-0.74, 3.49, 49.87], [-6.63, 2.11, 49.13], [-3.64, 2.11, 49.12], [-7.08, 4.93, 48.14], [-3.2, 4.92, 48.13], [-0.74, 0.48, 48.09], [-5.15, 3.56, 47.52], [-2.95, 0.82, 47.35], [-7.32, 0.83, 47.35], [-0.74, 4.3, 47.16], [-5.13, 1.14, 46.63], [-7.97, 2.68, 46.23], [-2.27, 2.65, 46.2], [-7.98, 5.79, 45.57], [-2.27, 5.76, 45.59], [-5.14, 4.28, 45.21], [-0.73, 1.13, 44.61], [-2.94, 3.91, 44.47], [-7.33, 3.91, 44.47], [-5.14, 0.47, 44.34], [-0.73, 3.53, 43.73], [-6.7, 2.02, 43.37], [-3.61, 2.07, 43.34], [-6.69, 5.13, 42.71], [-3.6, 5.17, 42.73], [-0.74, 0.42, 42.35], [-5.14, 3.58, 41.75], [-2.94, 0.8, 41.61], [-7.34, 0.8, 41.61], [-0.73, 4.24, 41.48], [-5.14, 1.17, 40.87], [-7.97, 2.68, 40.51], [-2.27, 2.65, 40.48], [-7.98, 5.79, 39.85], [-2.27, 5.76, 39.88], [-5.14, 4.28, 39.49], [-0.73, 1.13, 38.89], [-2.94, 3.91, 38.75], [-7.33, 3.91, 38.75], [-5.14, 0.47, 38.62], [-0.73, 3.53, 38.01], [-6.7, 2.02, 37.66], [-3.61, 2.07, 37.62], [-6.69, 5.17, 37.0], [-3.64, 5.19, 37.03], [-0.72, 0.42, 36.5], [-5.19, 3.61, 36.03], [-2.95, 0.79, 35.9], [-7.35, 0.82, 35.92], [-0.7, 4.1, 35.75], [-5.11, 1.22, 35.15], [-7.72, 2.85, 34.89], [-2.13, 2.56, 34.67], [-7.55, 5.85, 34.02], [-2.45, 5.59, 34.23], [-5.07, 4.24, 33.66], [-0.87, 0.58, 33.12], [-2.89, 3.81, 32.95], [-7.21, 3.82, 32.96], [-5.44, 0.36, 33.05], [-0.62, 4.38, 32.61], [-7.32, 1.72, 32.12], [-2.96, 1.66, 32.16]], "relaxed_positions_A": [[-1.74, 6.09, 6.7], [-3.93, 5.55, 7.27], [-2.65, 3.68, 7.29], [-0.47, 3.19, 7.92], [-2.67, 1.53, 8.08], [-1.7, 5.34, 8.83], [-0.42, 1.02, 8.61], [-3.99, 4.69, 9.36], [-1.79, 3.08, 9.73], [-3.92, 2.4, 10.3], [-2.6, 0.59, 10.3], [-0.49, 0.01, 11.01], [-2.69, 4.66, 11.18], [-1.71, 2.25, 11.85], [-0.4, 4.09, 11.86], [-4.0, 1.56, 12.42], [-1.8, 0.0, 12.84], [-3.9, 5.52, 13.41], [-2.6, 3.68, 13.41], [-0.5, 3.11, 14.11], [-2.7, 1.56, 14.26], [-1.7, 5.37, 14.96], [-0.4, 0.99, 14.96], [-4.0, 4.67, 15.53], [-1.8, 3.11, 15.95], [-3.9, 2.41, 16.52], [-2.6, 0.57, 16.52], [-0.5, 0.0, 17.22], [-2.7, 4.67, 17.37], [-1.7, 2.26, 18.07], [-0.4, 4.1, 18.07], [-4.0, 1.56, 18.64], [-1.8, 0.0, 19.06], [-3.9, 5.52, 19.63], [-2.6, 3.68, 19.63], [-0.5, 3.11, 20.33], [-2.7, 1.56, 20.48], [-1.7, 5.37, 21.18], [-0.4, 0.99, 21.18], [-4.0, 4.67, 21.75], [-1.8, 3.11, 22.17], [-3.9, 2.41, 22.74], [-2.6, 0.57, 22.74], [-0.5, 0.0, 23.44], [-2.7, 4.67, 23.59], [-1.7, 2.26, 24.29], [-0.4, 4.1, 24.29], [-4.0, 1.56, 24.86], [-1.8, 0.0, 25.28], [-3.9, 5.52, 25.84], [-2.61, 3.68, 25.85], [-0.5, 3.12, 26.52], [-2.69, 1.55, 26.69], [-1.71, 5.37, 27.4], [-0.4, 0.97, 27.39], [-3.99, 4.7, 27.99], [-1.78, 3.14, 28.37], [-3.9, 2.44, 28.87], [-2.6, 0.55, 29.04], [-0.49, -0.02, 29.66], [-2.68, 4.62, 29.84], [-1.69, 2.32, 30.46], [-0.54, 4.26, 30.88], [-4.01, 1.6, 30.85], [-6.14, 6.09, 6.7], [-8.33, 5.55, 7.27], [-7.05, 3.68, 7.29], [-4.87, 3.19, 7.92], [-7.07, 1.53, 8.08], [-6.1, 5.34, 8.83], [-4.82, 1.02, 8.61], [-8.39, 4.69, 9.36], [-6.19, 3.08, 9.73], [-8.32, 2.4, 10.3], [-7.0, 0.59, 10.3], [-4.89, 0.01, 11.01], [-7.09, 4.66, 11.18], [-6.11, 2.25, 11.85], [-4.8, 4.09, 11.86], [-8.4, 1.56, 12.42], [-6.2, 0.0, 12.84], [-8.3, 5.52, 13.41], [-7.0, 3.68, 13.41], [-4.9, 3.11, 14.11], [-7.09, 1.56, 14.26], [-6.1, 5.37, 14.96], [-4.8, 0.99, 14.96], [-8.4, 4.67, 15.53], [-6.2, 3.11, 15.95], [-8.3, 2.41, 16.52], [-7.0, 0.57, 16.52], [-4.9, 0.0, 17.22], [-7.09, 4.67, 17.37], [-6.1, 2.26, 18.07], [-4.8, 4.1, 18.07], [-8.4, 1.56, 18.64], [-6.2, 0.0, 19.06], [-8.3, 5.52, 19.63], [-7.0, 3.68, 19.63], [-4.9, 3.11, 20.33], [-7.09, 1.56, 20.48], [-6.1, 5.37, 21.18], [-4.8, 0.99, 21.18], [-8.4, 4.67, 21.75], [-6.2, 3.11, 22.17], [-8.3, 2.41, 22.74], [-7.0, 0.57, 22.74], [-4.9, 0.0, 23.44], [-7.09, 4.67, 23.59], [-6.1, 2.26, 24.29], [-4.8, 4.1, 24.29], [-8.4, 1.56, 24.86], [-6.2, 0.0, 25.28], [-8.3, 5.52, 25.84], [-7.01, 3.68, 25.85], [-4.9, 3.12, 26.53], [-7.09, 1.55, 26.68], [-6.12, 5.36, 27.39], [-4.8, 0.97, 27.4], [-8.39, 4.69, 28.01], [-6.18, 3.16, 28.39], [-8.26, 2.43, 28.83], [-7.0, 0.53, 29.03], [-4.89, -0.0, 29.63], [-7.15, 4.62, 29.9], [-6.06, 2.28, 30.52], [-4.85, 4.14, 30.47], [-8.42, 1.68, 30.8], [-7.58, 6.2, 50.94], [-2.72, 6.19, 50.93], [-5.15, 4.56, 50.34], [-0.75, 1.03, 50.32], [-2.95, 4.17, 50.11], [-7.35, 4.17, 50.12], [-5.15, 0.67, 50.39], [-0.75, 3.49, 49.91], [-6.64, 2.11, 49.16], [-3.66, 2.11, 49.16], [-7.09, 4.93, 48.17], [-3.21, 4.92, 48.17], [-0.75, 0.48, 48.13], [-5.16, 3.57, 47.56], [-2.96, 0.82, 47.39], [-7.33, 0.83, 47.39], [-0.75, 4.3, 47.2], [-5.15, 1.14, 46.67], [-7.99, 2.69, 46.27], [-2.28, 2.65, 46.24], [-7.99, 5.79, 45.61], [-2.29, 5.76, 45.63], [-5.15, 4.28, 45.25], [-0.74, 1.13, 44.64], [-2.95, 3.91, 44.51], [-7.34, 3.91, 44.51], [-5.15, 0.48, 44.37], [-0.75, 3.54, 43.76], [-6.71, 2.02, 43.41], [-3.62, 2.07, 43.38], [-6.71, 5.13, 42.75], [-3.61, 5.17, 42.77], [-0.75, 0.42, 42.39], [-5.15, 3.59, 41.78], [-2.95, 0.8, 41.65], [-7.35, 0.8, 41.65], [-0.74, 4.24, 41.51], [-5.15, 1.17, 40.91], [-7.99, 2.69, 40.55], [-2.28, 2.65, 40.52], [-7.99, 5.79, 39.89], [-2.29, 5.76, 39.91], [-5.15, 4.28, 39.53], [-0.74, 1.13, 38.93], [-2.95, 3.91, 38.79], [-7.34, 3.91, 38.79], [-5.15, 0.48, 38.65], [-0.75, 3.54, 38.05], [-6.71, 2.02, 37.69], [-3.62, 2.07, 37.66], [-6.71, 5.18, 37.06], [-3.64, 5.19, 37.08], [-0.73, 0.42, 36.59], [-5.19, 3.6, 36.07], [-2.96, 0.79, 35.93], [-7.37, 0.82, 35.96], [-0.72, 4.13, 35.77], [-5.13, 1.21, 35.21], [-7.73, 2.83, 34.92], [-2.22, 2.61, 34.76], [-7.58, 5.84, 34.08], [-2.45, 5.6, 34.28], [-5.09, 4.25, 33.75], [-0.85, 0.57, 33.11], [-2.93, 3.79, 33.01], [-7.21, 3.8, 33.0], [-5.45, 0.37, 33.1], [-0.63, 4.35, 32.67], [-7.32, 1.72, 32.11], [-2.94, 1.66, 32.15]], "largest_force_eV_per_A": 0.079}, "notes_on_the_results": {"warnings": ["Alone, the slab of FeSi has states deep in its gap, as a face that isn't fully reconstructed does. Its bare levels, the dipole and the work may therefore be far from a real surface's, and so may the line-up where the crystals hardly bond.", "The slab of LaYO₃ carries a field, by which its levels are put 0.29 eV lower at the interface than in its middle. The values are less sure for that.", "In the slab of LaYO₃, the elements' potentials have shifted from the bulk's by amounts that differ by 0.29 eV, and their mean places its edges.", "The joined cell has next to no gap in r²SCAN, so the offsets depend on how the states there are filled."]}, "run_times": ["structure search with the learned potential PET-MAD and D3 (198 atoms): 747 s on 16 vCPUs (AMD EPYC).", "r²SCAN+rVV10 potentials and edges of a bulk crystal in our DFT code, 2 runs (8 to 20 atoms): 6 to 8 s each on 16 vCPUs (AMD EPYC).", "HSE06 band edges of a bulk crystal in our DFT code (8 atoms): 10 s on 16 vCPUs (AMD EPYC).", "HSE06 band edges of a bulk crystal in our DFT code (20 atoms): 29 s on 60 vCPUs (AMD EPYC).", "r²SCAN+rVV10 relaxation of a slab in our DFT code, 3 runs (70 to 198 atoms): 98 to 1,260 s each on 16 vCPUs (Intel Xeon).", "r²SCAN+rVV10 single point of a slab in our DFT code, 3 runs (70 to 198 atoms): 67 to 1,143 s each on 16 vCPUs (Intel Xeon)."]}